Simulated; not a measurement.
{"formula": "Nb6PtAg", "space_group": "Pm-3", "property": "orbital make-up of the electronic states", "method": {"name": "r²SCAN, with Löwdin's projections of the states", "program": "our DFT code", "known_error": "In our tests on 61 crystals, our DFT code and VASP agreed within 0.05 eV on a centre and 1 point on a share nine times in ten, but another choice of orbitals often changes a share by 10 to 60% of itself, and typically moves a centre by 0.1 eV, or by 0.3 for an early metal's d and 0.7 for a metal's p."}, "notes": ["Our DFT code projects the states on free atoms' orbitals, made orthogonal by Löwdin's method, and our own script averages over energy, so counts and shares are approximate.", "A shell's centre is the mean energy of the middle 80% of its filled states, over all its element's atoms, and its marks are the means around their 10% and 90% points. Its count includes its share of the bonds, so a formally empty shell has one too.", "Energies are from the Fermi level, and states are counted down to −12 eV, or −17 for Nb 4d. A shell may have gaps between its marks, so its centre is a mean and needn't be a level. Weight in a distant band can pull a mark far out, and the centre too.", "Densities of states are of both spins, and are converged to about 5%, except beside narrow peaks and in dips. Those at the Fermi level are averaged over about 0.1 eV, so beside a steep edge they take in its tail.", "The rest of the states lies in shells that aren't named, such as most elements' outer s, or in no orbital, as between the atoms. Most metals' empty p shells aren't projected on, so their neighbours' counts and shares take in part of that weight.", "These states are calculated without spin–orbit coupling, which would split Pt 5d."], "values": {"filled_shells": {"Nb 4d": {"electrons_per_atom": 4.3, "centre_eV": -2.13, "lower_mark_eV": -5.0, "upper_mark_eV": -0.5}, "Pt 5d": {"electrons_per_atom": 8.7, "centre_eV": -4.42, "lower_mark_eV": -5.0, "upper_mark_eV": -2.3}, "Ag 4d": {"electrons_per_atom": 9.6, "centre_eV": -5.69, "lower_mark_eV": -5.9, "upper_mark_eV": -4.3}}, "states_at_the_fermi_level_per_eV_per_atom": 1.15, "mean_states_per_eV_per_atom_in_ranges_from_the_fermi_level": {"−1.5 to 0 eV": 0.89, "−0.3 to 0 eV": 0.75, "0 to 0.3 eV": 1.38, "0 to 1.5 eV": 0.82}, "shares_at_the_fermi_level_percent": {"Nb 4d": 85, "Pt 5d": 5, "Ag 4d": 2, "the rest": 8}, "states_at_the_fermi_level_per_eV_per_atom_of_its_element": {"Nb 4d": 1.29, "Pt 5d": 0.48, "Ag 4d": 0.18}}, "structure": {"cell": {"a": 5.196}, "sites": [["Nb", "6f", 0.2452, 0, 0.5], ["Pt", "1a", 0, 0, 0], ["Ag", "1b", 0.5, 0.5, 0.5]], "relaxed_in": "r²SCAN", "starting_structure": "a guess, made by putting other elements into another crystal's structure, and relaxing or resizing it with learned potentials"}, "ground_state": {"method": "r²SCAN", "program": "our DFT code", "energy_above_hull_meV_per_atom": 108, "magnetic_order": "none"}, "notes_on_the_results": {"notes": ["Within 1.5 eV of the Fermi level the density of states, per eV and atom and averaged over about 0.1 eV, is highest (1.43) at +0.20 eV. It stays above half of that from −0.18 to +0.78 eV. Within 1.5 eV of the Fermi level it is lowest (0.43) at +1.20 eV."]}, "run_times": {"this_property": ["Our DFT code, r²SCAN single point with density of states (8 atoms, 7×7×7 k-mesh, 13×13×13 k-mesh for the density of states): 64 s on 4 vCPUs (Intel Xeon)."]}}